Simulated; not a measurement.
{"formula": "Fr2InBr5", "space_group": "I4mm", "property": "band gap", "method": {"name": "HSE06, without phonons or spin–orbit coupling, but for the values that name the coupling", "program": "dft", "known_error": "In our tests on 31 oxides and halides of Zn, Cd, Ga, In, Ge, Sn or Sb, HSE06's gap was nearly always narrower than the measured one, by 0.55 eV on average."}, "notes": ["The change that spin–orbit coupling makes to the gap is from HSE06 made self-consistent with it.", "The remaining notes are on the crystal's structure and ground state.", "Nearly all the compounds of Fr from which the hull is built are copies of like elements' compounds, so a missing competing phase is likelier than usual."], "structure": {"cell": {"a": 7.965, "c": 10.392}, "sites": [["Fr", "4b", 0, 0.5, 0], ["In", "2a", 0, 0, 0.2045], ["Br", "2a", 0, 0, 0.96], ["Br", "8c", 0.23, 0.23, 0.2548]], "relaxed_in": "r²SCAN+rVV10", "starting_structure": "a guess, made by putting other elements into another crystal's structure, with its cell estimated from like compounds, by learned potentials and a fit to DFT's volumes"}, "values": {"band_gap_eV": 3.68, "gap_type": "direct", "valence_top_at": "Γ", "conduction_bottom_at": "Γ", "least_direct_gap_eV": 3.68, "band_gap_with_spin_orbit_eV": 3.59, "least_direct_gap_with_spin_orbit_eV": 3.59}, "ground_state": {"method": "r²SCAN+rVV10", "program": "dft", "energy_above_hull_meV_per_atom": 35, "band_gap_eV": 2.96, "band_gap_with_spin_orbit_eV": 2.91, "magnetic_order": "none"}, "run_times": {"this_property": ["HSE06 single point with band energies (8 atoms, 3×3×3 k-mesh, bands at 4 k-points): 21 s on 16 vCPUs (Intel Xeon).", "HSE06 single point (8 atoms, 16 k-points): 13 s on 16 vCPUs (Intel Xeon).", "HSE06+SOC single point (8 atoms, 16 k-points): 2.2 min on 32 vCPUs (Intel Xeon).", "Together these used 78 vCPU-minutes."]}}